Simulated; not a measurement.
{"series": "The (100) films of RuAl (CsCl type) with both faces ending in Al, with O on the upper face", "what_changes": "the thickness", "about": "These values are gathered from the members' own records, and the series may have further members that aren't given here. A pair of members is compared in the methods that have both. The methods disagree on it if two put it in opposite orders, each by more than any stated margin, and it's otherwise too close to tell if one is within that margin. Signs are counted likewise. A percentage is null where the mean size is within the margin. Agreement between methods doesn't show that they're right.", "quantities": [{"quantity": "the ballistic conductance per area along [010], in 1/(fΩ m²)", "methods_and_checks": ["Plane-wave DFT in VASP, for perfect, free-standing cuts through the crystal, relaxed in r²SCAN, and scaled to each other method's lattice. The cover has one atom in every 2 repeats of the bare film, or 5.6 per nm². It's perfectly ordered, so it changes the bands but scatters nothing. Its atoms lie 4.2 Å apart, in rows that are 4.2 Å apart and run at 45° to [010] and 0° to [011]. Sizes are nominal. The ballistic conductance counts the open channels at 300 K, and isn't a resistivity. It hasn't been checked against measurements."], "members": [{"member": "0.75 nm, of Al6Ru4O", "r²SCAN": 0.551, "PBEsol": 0.568, "RPBE": 0.545}, {"member": "1.04 nm, of Al8Ru6O", "r²SCAN": 0.636, "PBEsol": 0.657, "RPBE": 0.627}], "agreement": {"margin": 0.04, "all methods": {"on_each_member's_sign": {"agree": 2, "disagree": 0}, "on_each_pair's_order": {"agree": 1, "disagree": 0}}, "PBEsol against r²SCAN": {"on_each_member's_sign": {"agree": 2, "disagree": 0}, "on_each_pair's_order": {"agree": 1, "disagree": 0}, "mean_difference": 0.019, "mean_absolute_difference_as_percent_of_the_mean_size": 3.2, "mean_absolute_difference_in_changes_between_members_as_percent_of_their_mean_size": 4.7}, "RPBE against r²SCAN": {"on_each_member's_sign": {"agree": 2, "disagree": 0}, "on_each_pair's_order": {"agree": 1, "disagree": 0}, "mean_difference": -0.0075, "mean_absolute_difference_as_percent_of_the_mean_size": 1.3, "mean_absolute_difference_in_changes_between_members_as_percent_of_their_mean_size": 3.5}}}, {"quantity": "the ballistic conductance per area along [011], in 1/(fΩ m²)", "methods_and_checks": ["Plane-wave DFT in VASP, for perfect, free-standing cuts through the crystal, relaxed in r²SCAN, and scaled to each other method's lattice. The cover has one atom in every 2 repeats of the bare film, or 5.6 per nm². It's perfectly ordered, so it changes the bands but scatters nothing. Its atoms lie 4.2 Å apart, in rows that are 4.2 Å apart and run at 45° to [010] and 0° to [011]. Sizes are nominal. The ballistic conductance counts the open channels at 300 K, and isn't a resistivity. It hasn't been checked against measurements."], "members": [{"member": "0.75 nm, of Al6Ru4O", "r²SCAN": 0.556, "PBEsol": 0.58, "RPBE": 0.556}, {"member": "1.04 nm, of Al8Ru6O", "r²SCAN": 0.695, "PBEsol": 0.715, "RPBE": 0.684}], "agreement": {"margin": 0.04, "all methods": {"on_each_member's_sign": {"agree": 2, "disagree": 0}, "on_each_pair's_order": {"agree": 1, "disagree": 0}}, "PBEsol against r²SCAN": {"on_each_member's_sign": {"agree": 2, "disagree": 0}, "on_each_pair's_order": {"agree": 1, "disagree": 0}, "mean_difference": 0.022, "mean_absolute_difference_as_percent_of_the_mean_size": 3.5, "mean_absolute_difference_in_changes_between_members_as_percent_of_their_mean_size": 2.9}, "RPBE against r²SCAN": {"on_each_member's_sign": {"agree": 2, "disagree": 0}, "on_each_pair's_order": {"agree": 1, "disagree": 0}, "mean_difference": -0.0055, "mean_absolute_difference_as_percent_of_the_mean_size": 0.9, "mean_absolute_difference_in_changes_between_members_as_percent_of_their_mean_size": 7.9}}}, {"quantity": "the adsorption energy over half a molecule, in eV", "methods_and_checks": ["Plane-wave DFT in VASP, for perfect, free-standing cuts through the crystal, relaxed in r²SCAN, and scaled to each other method's lattice. The cover has one atom in every 2 repeats of the bare film, or 5.6 per nm². It's perfectly ordered, so it changes the bands but scatters nothing. Its atoms lie 4.2 Å apart, in rows that are 4.2 Å apart and run at 45° to [010] and 0° to [011]. Sizes are nominal. The ballistic conductance counts the open channels at 300 K, and isn't a resistivity. It hasn't been checked against measurements."], "members": [{"member": "0.75 nm, of Al6Ru4O", "r²SCAN": -3.15, "PBEsol": -3.12, "RPBE": -2.74}, {"member": "1.04 nm, of Al8Ru6O", "r²SCAN": -3.29, "PBEsol": -3.27, "RPBE": -2.9}], "agreement": {"margin": 0.03, "all methods": {"on_each_member's_sign": {"agree": 2, "disagree": 0}, "on_each_pair's_order": {"agree": 1, "disagree": 0}}, "PBEsol against r²SCAN": {"on_each_member's_sign": {"agree": 2, "disagree": 0}, "on_each_pair's_order": {"agree": 1, "disagree": 0}, "mean_difference": 0.025, "mean_absolute_difference_as_percent_of_the_mean_size": 0.8, "mean_absolute_difference_in_changes_between_members_as_percent_of_their_mean_size": 7.1}, "RPBE against r²SCAN": {"on_each_member's_sign": {"agree": 2, "disagree": 0}, "on_each_pair's_order": {"agree": 1, "disagree": 0}, "mean_difference": 0.4, "mean_absolute_difference_as_percent_of_the_mean_size": 12.4, "mean_absolute_difference_in_changes_between_members_as_percent_of_their_mean_size": 14.3}}}]}